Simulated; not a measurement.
{"material": "amorphous Si₅₀Sc₂₆Sr₁₈Ta₆ oxynitride with 37% N", "family": "silicate, aluminate and oxynitride glasses", "design": {"Al": 0, "Mg": 0, "Sr": 18, "La": 0, "Y": 0, "Sc": 26, "Ta": 6, "Ti": 0, "nitrogen": 37}, "nominal_atomic_percent": {"Si": 20.4, "Sc": 10.61, "Sr": 7.34, "Ta": 2.45, "O": 37.3, "N": 21.91}, "method": "One small cell of this glass, which a learned potential quenched from the melt. r²SCAN in the DFT code relaxed the atoms without spin, in a cell whose volume the potential had set, and HSE06 was run on the result. A gap lies between a cell's highest filled and lowest empty levels at Γ, so tail and defect states count. The formation energy is from the elements' crystals and O₂ and N₂ molecules, with no correction. The quench is many orders of magnitude faster than any real melt's, and the glass has no hydrogen or pores, so a deposited film may be denser or lighter. This composition may crystallise, unmix or lose nitrogen when it is really melted.", "check_against_measurements": "None of these values has been checked against measurements.", "atoms_in_the_cell": {"N": 18, "O": 30, "Sc": 8, "Si": 17, "Sr": 6, "Ta": 2}, "shows_crystalline_order": false, "formation_energy_ev_per_atom": -2.47, "r2scan_gap_ev": 3.289, "hse06_gap_ev": 4.275, "relaxation": {"converged": true, "steps": 10, "energy_change_ev": -0.232, "largest_force_left_ev_per_angstrom": 0.021}, "structure_from_the_learned_potential": {"cubic_cell_side_angstrom": 10.291, "positions_angstrom": {"N": [[6.603, 6.484, 3.449], [7.551, 4.823, 1.287], [7.38, 7.139, 0.23], [0.564, 7.217, 5.758], [8.849, 2.37, 9.692], [3.621, 3.865, 8.599], [1.321, 10.136, 8.15], [8.309, 5.113, 8.673], [3.632, 8.47, 7.887], [7.431, 1.503, 1.677], [7.288, 3.43, 3.809], [2.083, 2.518, 6.658], [8.231, 8.128, 4.993], [4.773, 5.479, 10.162], [7.539, 5.539, 5.875], [9.661, 3.343, 2.177], [6.304, 3.214, 8.561], [7.624, 7.692, 7.72]], "O": [[3.816, 1.044, 8.111], [0.18, 9.064, 3.619], [4.831, 4.774, 2.682], [5.667, 5.735, 7.788], [5.578, 8.52, 5.889], [1.925, 1.995, 9.594], [9.073, 5.554, 3.587], [9.914, 6.069, 0.551], [4.169, 2.121, 0.655], [10.019, 0.893, 1.224], [7.284, 10.255, 6.782], [6.055, 9.115, 9.454], [3.34, 7.259, 5.283], [2.142, 4.35, 1.218], [8.821, 9.336, 9.61], [1.726, 6.461, 3.318], [7.37, 0.761, 4.244], [4.817, 7.697, 1.482], [2.318, 2.952, 3.884], [2.294, 0.999, 1.954], [5.166, 1.815, 3.321], [3.201, 9.98, 10.178], [9.898, 9.785, 6.123], [8.625, 2.716, 7.125], [3.245, 9.865, 5.582], [4.345, 3.611, 5.444], [1.305, 5.3, 8.586], [2.573, 7.094, 10.225], [2.025, 4.987, 5.481], [0.11, 1.649, 4.843]], "Sc": [[3.836, 3.074, 2.437], [0.718, 1.837, 2.995], [4.594, 7.624, 9.689], [1.413, 0.522, 6.11], [5.841, 4.72, 4.597], [0.54, 5.266, 2.138], [8.643, 1.173, 5.772], [10.116, 0.666, 9.408]], "Si": [[5.211, 4.461, 8.804], [2.723, 3.499, 5.4], [7.497, 8.376, 9.335], [8.285, 4.257, 2.73], [2.944, 9.893, 8.49], [9.96, 8.504, 5.076], [7.276, 5.996, 7.484], [6.799, 1.898, 3.183], [8.369, 5.738, 0.083], [1.878, 6.552, 4.948], [2.86, 1.225, 0.468], [2.837, 2.449, 8.183], [3.937, 8.488, 6.207], [7.182, 8.692, 6.35], [7.986, 3.316, 8.545], [7.908, 6.496, 4.517], [8.883, 2.148, 1.091]], "Sr": [[2.58, 8.555, 2.244], [6.095, 1.155, 9.859], [8.334, 9.364, 2.339], [0.528, 7.641, 8.412], [10.168, 4.55, 6.635], [5.204, 1.16, 5.82]], "Ta": [[5.917, 6.134, 1.676], [2.652, 5.197, 9.882]]}}, "structure_relaxed_by_dft": {"cubic_cell_side_angstrom": 10.291, "positions_angstrom": {"N": [[6.587, 6.429, 3.48], [7.516, 4.827, 1.297], [7.384, 7.15, 0.188], [0.577, 7.231, 5.751], [8.814, 2.358, 9.699], [3.619, 3.9, 8.54], [1.325, 10.15, 8.121], [8.321, 5.1, 8.688], [3.657, 8.5, 7.908], [7.441, 1.481, 1.707], [7.233, 3.441, 3.807], [2.053, 2.517, 6.646], [8.221, 8.121, 4.977], [4.779, 5.412, 10.202], [7.54, 5.536, 5.912], [9.623, 3.361, 2.192], [6.317, 3.211, 8.515], [7.645, 7.701, 7.708]], "O": [[3.822, 1.077, 8.106], [0.137, 8.989, 3.558], [4.773, 4.731, 2.729], [5.688, 5.802, 7.877], [5.575, 8.569, 5.906], [1.924, 2.046, 9.574], [9.058, 5.569, 3.604], [9.901, 6.056, 0.618], [4.189, 2.178, 0.639], [10.03, 0.935, 1.21], [7.324, 10.246, 6.776], [6.094, 9.143, 9.432], [3.363, 7.253, 5.313], [2.112, 4.337, 1.209], [8.858, 9.35, 9.58], [1.754, 6.455, 3.321], [7.341, 0.783, 4.277], [4.861, 7.669, 1.422], [2.267, 3.002, 3.894], [2.316, 1.136, 1.954], [5.148, 1.783, 3.333], [3.142, 10.039, 10.189], [9.91, 9.775, 6.075], [8.666, 2.693, 7.126], [3.229, 9.87, 5.604], [4.326, 3.587, 5.428], [1.272, 5.268, 8.617], [2.619, 7.064, 10.195], [2.03, 5.007, 5.518], [0.102, 1.595, 4.788]], "Sc": [[3.809, 3.004, 2.476], [0.691, 1.877, 2.982], [4.717, 7.539, 9.639], [1.42, 0.497, 6.107], [5.812, 4.742, 4.61], [0.562, 5.247, 2.146], [8.655, 1.159, 5.756], [10.11, 0.691, 9.419]], "Si": [[5.216, 4.445, 8.806], [2.707, 3.516, 5.411], [7.527, 8.396, 9.319], [8.25, 4.284, 2.758], [2.954, 9.921, 8.492], [9.955, 8.488, 5.041], [7.302, 6.007, 7.52], [6.782, 1.898, 3.196], [8.359, 5.745, 0.101], [1.897, 6.559, 4.953], [2.868, 1.297, 0.451], [2.841, 2.473, 8.155], [3.941, 8.498, 6.228], [7.193, 8.689, 6.342], [7.996, 3.316, 8.529], [7.896, 6.476, 4.549], [8.862, 2.167, 1.099]], "Sr": [[2.633, 8.456, 2.129], [6.11, 1.18, 9.875], [8.288, 9.304, 2.332], [0.595, 7.633, 8.39], [10.17, 4.567, 6.658], [5.218, 1.147, 5.836]], "Ta": [[5.849, 6.031, 1.714], [2.64, 5.167, 9.869]]}}, "run_times": ["a learned potential's quench at 7 K/ps in LAMMPS, 4 melts to a run, 4 runs (400 to 402 atoms): 2,667 to 4,783 s each on 4 vCPUs (AMD EPYC, Intel Xeon).", "a learned potential's quench of 6 small cells in LAMMPS (81 atoms): 256 s on 4 vCPUs (AMD EPYC).", "r²SCAN relaxation, 6 runs (78 to 81 atoms): 80 to 115 s each on 16 vCPUs (Intel Xeon).", "r²SCAN single point, 6 runs (78 to 81 atoms): 8 to 22 s each on 16 vCPUs (Intel Xeon).", "HSE06 single point, 6 runs (78 to 81 atoms): 22 to 30 s each on 16 vCPUs (Intel Xeon)."]}